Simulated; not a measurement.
{"formula": "NbMnB2", "space_group": "Pnma", "property": "magnetic ground state among collinear orders", "method": {"name": "r²SCAN", "program": "dft", "known_error": "On metals of V to Ni other than oxides and halides in our tests, it told rightly whether a magnet has a net moment or is an antiferromagnet in 82 of 96, made strong magnets' net moments 14% too large on average, and gave moments to 13 of 22 that have no magnetic order. Its competing phases and elements may have used any of our builds. Put on one zero, their energies agreed within 0.13 meV per atom in nine of ten, but about one magnetic run in fifty ended in another state."}, "notes": ["The moments are spins alone, and a site's is that within a sphere whose radius is about 0.4 of its atom's shortest bond.", "A label such as B2 counts that element's sites, in the structure's order.", "Plain r²SCAN's moments in the antiferromagnetic metals that we tested were about right where the measured ones are large, but 1 to 2 μB too high where those are about 2 μB or less. Plain r²SCAN also gives moments, small or large, to many metals that have no magnetic order."], "caution": "Some of these results are doubtful; see the notes after them.", "structure": {"cell": {"a": 6.169, "b": 3.076, "c": 8.318}, "sites": [["Nb", "4c", 0.1351, 0.25, 0.131], ["Mn", "4c", 0.4903, 0.25, 0.8921], ["B", "4c", 0.1634, 0.25, 0.8286], ["B", "4c", 0.2437, 0.25, 0.4214]], "relaxed_in": "r²SCAN", "starting_structure": "a guess, made by putting other elements into another crystal's structure, and relaxing or resizing it with learned potentials"}, "values": {"magnetic_order": "antiferromagnetic", "kind_of_order_is_decided_in_this_method": true, "net_moment_μB_per_formula_unit": 0.0, "site_moments_μB": {"Nb": [0.06, -0.06], "Mn": [1.64, -1.64], "B2": [0.04, -0.04]}, "list_of_orders": [{"order": "the ground state's order (spins opposed in none of the Mn–Mn pairs at 2.37 Å, all at 3.89 Å and 1/3 at 6.71 Å)", "energy_meV_per_magnetic_atom": -37}, {"order": "spins opposed in none of the Mn–Mn pairs at 2.37 Å, half at 3.89 Å and 5/6 at 6.71 Å", "energy_meV_per_magnetic_atom": -28}, {"order": "parallel spins", "energy_meV_per_magnetic_atom": 0}, {"order": "spins opposed in half of the Mn–Mn pairs at 2.37 Å, half at 3.89 Å and half at 6.71 Å", "energy_meV_per_magnetic_atom": 15.7}, {"order": "spins opposed in all of the Mn–Mn pairs at 2.37 Å, all at 3.89 Å and all at 6.71 Å", "energy_meV_per_magnetic_atom": 72}]}, "ground_state": {"method": "r²SCAN", "program": "dft", "energy_above_hull_meV_per_atom": 88}, "notes_on_the_results": {"notes": ["By their coarse meshes of k-points, the list's energies can be several meV off.", "Spins are parallel out to 3.08 Å, and opposed in all of the Mn–Mn pairs at 3.89 Å and in 2/3 at 4.96 Å. The spins form alternating (100) layers, 3.1 Å apart.", "This is the lowest state found from 18 collinear starts. The list's distances and energies, per Mn, are from rougher runs with fewer k-points, on the structure relaxed from parallel spins. With the two compared states relaxed and with the full k-points, this state lies 39 meV per Mn below parallel spins. The list leaves out further states, from +22 up."]}}